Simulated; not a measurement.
{"what": "One O atom of 5 eV hits bare TiN(100), along the normal, as an ion from a plasma would", "aimed_at": "point 1 of an evenly scattered sequence", "series": "Other records change one of the energy, the projectile, the angle, the aim and the surface.", "method": "Born–Oppenheimer dynamics on r²SCAN forces from plane-wave PAW DFT in VASP, at a cutoff of 400 eV, with the PAW files Ti_sv_GW, N_GW_new and O_GW_new, the Γ point, Gaussian smearing of 0.2 eV and no dipole correction. Our script moved the atoms by velocity Verlet, with a varying time step. The slab was relaxed in r²SCAN, to forces of 0.03 eV/Å, and starts at rest, with no thermal or zero-point motion. The O arrives as a neutral atom with 5 eV far from the surface, and stands for an ion that has been neutralised on its way in. It starts 1.0 Å beyond a bond's length, without spin, which the metal would soon quench, and at the speed that gives the total energy of the spin-polarised atom far away. The atoms at the slab's back are on weak springs, with friction and a mass of at least 16 daltons, so that they take up the shock as a deep solid would. Atoms over 5.3 Å to the side of the first contact have a weaker friction, which takes up what would have spread sideways, unless the projectile has touched them or they're off their sites. Spin-polarised states are tried as atoms come loose, but only for H and for those with two or more unpaired electrons when free, and not always for fast ones, which can be taken out from 1 Å beyond a bond's length. If a trial's state is lower, and the atom or group that gains the moment is loose, that gets the difference back as motion, having been pulled back by too high a state. Otherwise the difference is lost. Whatever comes clear of the slab is taken out of the cell, and its energy is corrected for the rest of its way by calculating it and the slab apart. The run ends 60 fs after the last atom had 1 eV or was on its way out, or at a limit of time or steps. It goes on for up to 510 fs after the hardest collision while a halogen, or a projectile heavier than He, is driven in and most of the energy is potential, since it may then rebound. If a bond has changed, an atom other than H is over 2 Å from its place, or the slab has gained or lost an atom, it's then relaxed with its back held, which is a sudden quench.", "surface": "The slab was cut from the bulk crystal, with 4 atomic layers. The lowest 2 are held at the bulk's places. For this impact it was repeated sideways, to 2.5 times the area and thickened by 2.1 Å of its crystal. The cell is Ti₁₀₀N₁₀₀, over 178 Å², and 8.5 Å thick. Here only 40 atoms count as its back, and the rest are free.", "known_errors": "This is one trajectory, and no yield or mean. The first collision changes smoothly with the aim and the energy, but what leaves and what damage stays can change wholly with a shift of a few tenths of an Å, as a real surface's vibrations would bring. The surface is undamaged, where one under a plasma is soon disordered. The electrons stay in their ground state, so an ion's neutralisation energy and any heating of the electrons are left out. Along the part of its path that lies no more than 1 Å outside the slab, Lindhard and Scharff's formula puts the projectile's loss to them at 0.2 eV (5% of its energy), which is only a rough guide for so slow an atom. The usual cells' sizes and frictions were tested with the learned potential NEP89 and a ZBL repulsion, on 780 impacts of Ar at 25 to 75 eV on 13 surfaces, against cells of about 800 to 1,500 atoms, which for the amorphous ones were wider but no deeper. The projectile's fate was the same in 97%, and the energy that it kept differed by a mean 0.4% of the impact's. Where either cell lost an atom off its top, both lost as many in about 70%. The counts of broken bonds differed by 28% of their mean. This sort of impact hasn't been checked against measurements.", "doubts": ["Some of these results are doubtful; see the notes after them."], "depths": "Depths count down from the host's top, which is the highest atom of its own elements in the slab at rest, outside any loose molecule, and are negative above that. Bonds are judged by distance.", "first_atoms_near_the_line_of_flight_in_r²SCAN": [{"atom": "N", "depth_Å": 0.0, "off_the_line_by_Å": 1.08, "bonded_to": "5 Ti", "its_shortest_bond_Å": 2.12, "Bader_charge_e": -1.77}, {"atom": "Ti", "depth_Å": 0.18, "off_the_line_by_Å": 1.12, "bonded_to": "5 N", "its_shortest_bond_Å": 1.99, "Bader_charge_e": 1.83}, {"atom": "Ti", "depth_Å": 2.18, "off_the_line_by_Å": 1.08, "bonded_to": "6 N", "its_shortest_bond_Å": 2.11, "Bader_charge_e": 1.76}, {"atom": "N", "depth_Å": 2.16, "off_the_line_by_Å": 1.12, "bonded_to": "6 Ti", "its_shortest_bond_Å": 1.99, "Bader_charge_e": -1.83}], "the_trajectory_in_r²SCAN": {"fs": 323, "steps": 152, "the_projectile's_greatest_depth_Å": -0.79, "its_closest_approaches_Å": {"N": 1.73, "Ti": 1.36}, "greatest_kinetic_energy_of_one_of_the_slab's_atoms_eV": {"Ti": {"in_the_trajectory": 1.95, "from_a_head-on_collision_of_two_free_atoms": 3.76}, "N": {"in_the_trajectory": 1.75, "from_a_head-on_collision_of_two_free_atoms": 4.98}}, "where_the_energy_is_at_the_end_eV": {"the_motion_of_all_that_left": 0.0, "the_motion_of_all_that_stayed": 3.48, "potential_energy": -2.29, "taken_up_by_friction": 3.48, "lost_by_the_total's_error": 0.32}, "some_steps": {"columns": ["fs", "the projectile's depth, Å", "its kinetic energy, eV", "its nearest atom, Å", "the slab's kinetic energy, eV", "the potential energy, eV"], "rows": [[1.1, -2.81, 5.42, "N 3.01", 0.0, -0.43], [8.7, -2.18, 6.42, "N 2.46", 0.13, -1.62], [15.5, -1.54, 7.68, "Ti 1.97", 0.54, -3.35], [23.1, -0.9, 2.65, "Ti 1.38", 1.2, 1.04], [24.1, -0.85, 1.67, "Ti 1.36", 1.49, 1.75], [34.8, -0.93, 3.41, "Ti 1.85", 3.15, -1.71], [44.6, -1.25, 3.25, "Ti 1.65", 2.56, -0.98], [54.7, -1.63, 3.07, "Ti 1.73", 2.98, -1.21], [81.0, -1.94, 1.52, "Ti 1.65", 4.86, -1.62], [175.3, -2.61, 0.03, "Ti 1.77", 3.71, 0.19], [263.5, -1.97, 1.0, "Ti 1.54", 4.38, -3.07], [306.0, -1.8, 0.68, "Ti 1.61", 2.8, -2.01]]}}, "the_hardest_collision": {"about": "The step with the greatest force on the projectile, before anything had left. Its potential energy counts from the slab at rest and the projectile far away, and is a single point in each method on r²SCAN's structures. ", "fs": 24.1, "depth_Å": -0.85, "nearest_atom": "Ti", "distance_Å": 1.36, "r²SCAN_force_eV_per_Å": 29.5, "the_projectile's_kinetic_energy_eV": 1.67, "potential_energy_eV": {"r²SCAN": 1.73, "r²SCAN+rVV10": 1.63, "PBEsol": 1.1, "RPBE": 2.41}, "the_methods'_spread": "1.31 eV, which is 26% of the impact's energy"}, "afterwards": {"about": "The slab was relaxed in r²SCAN to forces of 0.06 eV/Å, which can leave a few tenths of an eV of strain. The lasting energy is that of this slab over the untouched slab's and the free projectile's. The other methods' are single points on r²SCAN's structures. One k-point couples the damage to its periodic images, so each method's value includes +0.04 eV, by which a shifted 2×2 mesh changes r²SCAN's on the same structures.", "lasting_energy_eV (negative is downhill)": {"r²SCAN": -6.03, "r²SCAN+rVV10": -6.05, "PBEsol": -6.1, "RPBE": -5.77}, "methods_on_its_sign": "they agree", "the_projectile's_place": "-1.01 1.75 2.15"}, "starting_structure": {"about": "36 atoms at and beneath the first contact, relaxed in r²SCAN. All places are in Cartesian Å, with x and y from the aim, and z from the host's top. The line of flight crosses x = y = 0 at z = 1.98.", "cell": [[12.673, 4.224, 0.0], [-4.224, 12.673, 0.0], [0.0, 0.0, 22.5]], "atoms": ["N -1.04 -0.31 0.00", "N 1.08 1.80 0.00", "N 1.08 -2.43 0.00", "N 3.19 -0.31 0.00", "N -3.15 1.80 0.00", "N -3.15 -2.43 0.00", "N -1.04 3.91 0.00", "N -1.04 -4.54 0.00", "Ti 1.08 -0.31 -0.18", "Ti -1.04 1.80 -0.18", "Ti -1.04 -2.43 -0.18", "Ti -3.15 -0.31 -0.18", "Ti 3.19 1.80 -0.18", "Ti 3.19 -2.43 -0.18", "Ti 1.08 3.91 -0.18", "Ti 1.08 -4.54 -0.18", "N 1.08 -0.31 -2.16", "N -1.04 1.80 -2.16", "N -1.04 -2.43 -2.16", "N -3.15 -0.31 -2.16", "N 3.19 1.80 -2.16", "N 3.19 -2.43 -2.16", "N 1.08 3.91 -2.16", "Ti -1.04 -0.31 -2.18", "Ti 1.08 1.80 -2.18", "Ti 1.08 -2.43 -2.18", "Ti 3.19 -0.31 -2.18", "Ti -3.15 1.80 -2.18", "Ti -3.15 -2.43 -2.18", "Ti -1.04 3.91 -2.18", "Ti 1.08 -0.31 -4.26", "Ti -1.04 1.80 -4.26", "Ti -1.04 -2.43 -4.26", "N -1.04 -0.31 -4.28", "N 1.08 1.80 -4.28", "N 1.08 -2.43 -4.28"]}, "notes_on_the_results": {"doubts": ["The total energy fell by up to 0.32 eV (6% of the impact's energy)."]}, "run_times": ["r²SCAN relaxation in VASP, 2 runs (200 atoms): 3,911 to 8,617 s each on 32 vCPUs (AMD EPYC).", "single points of a free atom or molecule in VASP, in several spin states (r²SCAN) (1 atoms): 85 s on 16 vCPUs (AMD EPYC).", "a leg of a r²SCAN trajectory in VASP, 6 runs (201 atoms): 5,080 to 12,890 s each on 32 vCPUs (AMD EPYC, Intel Xeon).", "r²SCAN relaxation in VASP, after an impact (201 atoms): 5,725 s on 32 vCPUs (AMD EPYC).", "single points in VASP (r²SCAN, r²SCAN+rVV10, PBEsol, RPBE), 3 runs (200 to 201 atoms): 1,627 to 2,329 s each on 32 vCPUs (AMD EPYC, Intel Xeon).", "single points of a free atom or molecule in VASP, in several spin states (r²SCAN, r²SCAN+rVV10, PBEsol, RPBE) (1 atoms): 234 s on 16 vCPUs (AMD EPYC).", "single point in VASP (r²SCAN), 2 runs (200 to 201 atoms): 2,753 to 5,166 s each on 32 vCPUs (AMD EPYC, Intel Xeon).", "r²SCAN single point in VASP, with Bader's charges by critic2 (200 atoms): 1,158 s on 32 vCPUs (AMD EPYC)."]}